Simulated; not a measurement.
{"formula": "K2MnP2S7", "space_group": "P-1", "property": "orbital make-up of the electronic states", "method": {"name": "r²SCAN+rVV10, with Löwdin's projections of the states", "program": "our DFT code", "known_error": "In our tests on 61 crystals, our DFT code and VASP agreed within 0.05 eV on a centre and 1 point on a share nine times in ten, but another choice of orbitals often changes a share by 10 to 60% of itself, and typically moves a centre by 0.1 eV, or by 0.3 for an early metal's d and 0.7 for a metal's p."}, "notes": ["Our DFT code projects the states on free atoms' orbitals, made orthogonal by Löwdin's method, and our own script averages over energy, so counts and shares are approximate.", "A shell's centre is the mean energy of the middle 80% of its filled states, over all its element's atoms, and its marks are the means around their 10% and 90% points. Its count includes its share of the bonds, so a formally empty shell has one too.", "Energies are from the valence-band top, and states are counted down to −12 eV, or −17 for K 3p, P 3p and S 3p. A shell may have gaps between its marks, so its centre is a mean and needn't be a level. Weight in a distant band can pull a mark far out, and the centre too.", "The shares of the highest filled and the lowest empty state are means over any states that are degenerate with them. Those within 0.3 eV can differ, since a flatter band nearby can outweigh that state.", "The rest of the states lies in shells that aren't named, such as most elements' outer s, or in no orbital, as between the atoms. Most metals' empty p shells aren't projected on, so their neighbours' counts and shares take in part of that weight.", "The remaining notes are on the crystal's structure and ground state.", "Without a U, the gap in r²SCAN+rVV10 of a compound with moments on an open d shell can be several times too narrow.", "r²SCAN+rVV10 can choose the wrong magnetic order, or give one to a crystal that really has none."], "values": {"filled_shells": {"K 3p": {"electrons_per_atom": 6.0, "centre_eV": -13.26, "lower_mark_eV": -13.5, "upper_mark_eV": -13.0}, "Mn 3d": {"electrons_per_atom": 5.3, "centre_eV": -3.15, "lower_mark_eV": -4.6, "upper_mark_eV": -1.3}, "P 3p": {"electrons_per_atom": 2.9, "centre_eV": null, "lower_mark_eV": null, "upper_mark_eV": -3.4}, "S 3p": {"electrons_per_atom": 4.7, "centre_eV": -2.66, "lower_mark_eV": -6.0, "upper_mark_eV": -0.7}}, "shares_within_0.3_eV_of_the_valence_band_top_percent": {"S 3p": 77, "Mn 3d": 19, "P 3p": 1, "the rest": 4}, "shares_within_0.3_eV_of_the_conduction_band_bottom_percent": {"S 3p": 59, "Mn 3d": 33, "P 3p": 2, "the rest": 6}, "shares_of_the_highest_filled_state_percent": {"S 3p": 74, "Mn 3d": 22, "P 3p": 1, "the rest": 4}, "shares_of_the_lowest_empty_state_percent": {"S 3p": 60, "Mn 3d": 33, "P 3p": 1, "the rest": 5}}, "structure": {"cell": {"a": 8.384, "b": 8.765, "c": 8.853, "alpha": 72.6, "beta": 73.62, "gamma": 74.24}, "sites": [["K", "2i", 0.1579, 0.0498, 0.1161], ["K", "2i", 0.1626, 0.619, 0.5374], ["Mn", "2i", 0.4911, 0.325, 0.1974], ["P", "2i", 0.1881, 0.6053, 0.1097], ["P", "2i", 0.4419, 0.9427, 0.4361], ["S", "2i", -0.0213, 0.7323, 0.2231], ["S", "2i", 0.1901, 0.9977, 0.4944], ["S", "2i", 0.2033, 0.3582, 0.2023], ["S", "2i", 0.2137, 0.6791, 0.8625], ["S", "2i", 0.4152, 0.6221, 0.1491], ["S", "2i", 0.4603, 0.2996, 0.497], ["S", "2i", 0.4608, 0.9582, 0.8044]], "relaxed_in": "r²SCAN+rVV10", "starting_structure": "a guess, made by putting other elements into another crystal's structure, and relaxing or resizing it with learned potentials"}, "ground_state": {"method": "r²SCAN+rVV10", "program": "our DFT code", "energy_above_hull_meV_per_atom": 0, "magnetic_order": "antiferromagnetic"}, "notes_on_the_results": {"notes": ["Part of P 3p lies far down, among the s bands, which pull its lower mark down to −13.4 eV, and can pull its centre too, which comes out at −7.69 eV, so neither is given as a value.", "The highest energy at which K 3p holds most of the states is −13.07 eV, with no empty range between that and the next filled states."]}, "run_times": {"this_property": ["Our DFT code, r²SCAN+rVV10 single point with density of states (48 atoms, 48 k-points, 196-point k-mesh for the density of states, spin-polarised): 5.5 min on 16 vCPUs (AMD EPYC)."]}}